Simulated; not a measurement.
{"material": "I-42d AgAlS₂(101) on Pm-3m LaAlO₃(110)", "family": "junctions of semiconductors and insulators", "design": {"substrate": "LaAlO3 Pm-3m", "film": "AgAlS2", "fit": 1}, "method": "One abrupt interface between two stoichiometric slabs in vacuum, at 0 K, with the film strained to the substrate. Indices are on the axes of each space group's standard setting. Each crystal was relaxed beforehand in r²SCAN+rVV10 in VASP. The learned potential PET-MAD ranked its faces and endings, and with D3 chose the arrangement, and but for magnetic metals and some other magnets set the film's thinning and inner displacements and each slab's far face, which DFT holds as they are. r²SCAN+rVV10 in our DFT code (PAW, 480 eV, dipole correction) relaxed up to 6 Å on each side of the interface, and the same atoms of each slab alone, for up to three pairs of endings. The values are those of the pair with the highest work of separation less the cost of its two cuts, which is the potential's less what the bare slabs gain in DFT. Band edges are those of the unstrained bulk crystals in HSE06, plus any spin–orbit shift from r²SCAN in VASP, lined up by the atoms' potentials in each slab's middle, and followed to the interface along any field there.", "check_against_measurements": {"summary": "The valence offsets were compared with published measurements on 103 pairs, whatever face was measured, and the conduction offsets on 40, many of them derived from measured gaps. They were 0.91 and 0.93 eV off (root mean square). Half of the valence offsets were within 0.38 eV, but 19 missed by over 1 eV, and the worst by 3.9 eV. Sorted afterwards, those with a face that is said to be made neutral by a partly filled plane, or with a warning of a field, did no better than predicting no change, and those with a gap of over 6 eV were about 1.2 eV off. The work and the dipole are unchecked. About a fifth of the library was added after this comparison: most of its magnets, ordered alloys and semimetals, every crystal of over 24 atoms, and those with Pr, Nd or a noble gas.", "properties": {"valence offset": {"bar": "missed, with a mean error in a change of 0.92 eV, against a bar of 0.35 and 1.76 for predicting no change", "least_change_taken_as_resolved": "0.95 eV"}, "conduction offset": {"bar": "missed, with a mean error in a change of 0.70 eV, against a bar of 0.35 and 1.42 for predicting no change", "least_change_taken_as_resolved": "0.95 eV"}}}, "known_limit": "Our DFT code often warns that a k-mesh, which is shifted off Γ, lacks the crystal's symmetry. For 107 bulk crystals with that warning, the HSE06 gaps were within 0.1 eV of VASP's. Its effect on the slabs is untested.", "warnings": ["Nothing tests how far the two crystals would react in time, or whether this interface could be grown. Other faces, endings or oxygen contents can give very different values."], "caution": "Some of these results are doubtful; see the notes after them.", "substrate": {"formula": "LaAlO3", "space_group": "Pm-3m", "lattice_lengths_A": [3.775, 3.775, 3.775], "face": "(110)", "cells_in_the_ending": 1, "outer_planes_before_relaxing": "O, LaAlO at 1.3 Å, O₂ at 2.7 Å (the cut goes through a plane of O₂, and leaves it partly filled, with O)", "on_the_relaxed_bare_face": "each element's outermost atom lies at a depth of 0.0 Å for O, 0.9 Å for La and 1.1 Å for Al", "hse06_gap_eV": 4.87, "r2scan_rvv10_gap_without_spin_orbit_coupling_eV": 4.0, "spin_orbit_coupling_included": true, "bare_ionisation_energy_eV": 7.4, "bare_electron_affinity_eV": 2.53}, "film": {"formula": "AgAlS2", "space_group": "I-42d", "lattice_lengths_A": [5.707, 5.707, 10.278], "face": "(101)", "cells_in_the_ending": 1, "outer_planes_before_relaxing": "S, Al at 0.4 Å, S at 1.0 Å, Al at 1.7 Å", "on_the_relaxed_bare_face": "each element's outermost atom lies at a depth of 0.0 Å for S, 1.0 Å for Al and 2.8 Å for Ag", "note": "The lattice lengths are the unstrained crystal's, and the bare levels the strained film's.", "hse06_gap_eV": 3.19, "r2scan_rvv10_gap_without_spin_orbit_coupling_eV": 2.51, "spin_orbit_coupling_included": true, "bare_ionisation_energy_eV": 6.96, "bare_electron_affinity_eV": 3.77}, "fit": "3 cells of AgAlS₂(101) on 5 of LaAlO₃(110), with [1-1-1] along [1-11], in 100.8 Å² and 271 atoms; the film is strained by +4.1% and −3.9% in the plane and −0.5% along its normal", "values": {"valence_offset_eV": 1.86, "conduction_offset_eV": 0.18, "work_of_separation_J_per_m2": 1.41, "shortest_distance_across_A": 1.75, "interface_dipole_eV": 1.42, "alignment": "staggered (type II), with the lower conduction edge in LaAlO₃ and the higher valence edge in AgAlS₂"}, "standard_errors": {}, "definitions": {"valence_offset_eV": "The film's valence edge less the substrate's.", "conduction_offset_eV": "The film's conduction edge less the substrate's.", "work_of_separation_J_per_m2": "The energy to part the interface into two relaxed slabs, with the film still strained.", "shortest_distance_across_A": "The shortest distance between an atom of the substrate and one of the film.", "interface_dipole_eV": "How far joining raises the film's levels against the substrate's, from where a common vacuum level puts them."}, "search": ["the learned potential PET-MAD, with D3's dispersion, relaxed 32 placings of 2 pairs of endings, and has a work of separation of 1.49 J/m² for this one", "LaAlO₃ ends, before relaxing and in one cell of its face, in O, LaAlO at 1.3 Å, O₂ at 2.7 Å (the cut goes through a plane of O₂, and leaves it partly filled, with O)", "AgAlS₂ ends, before relaxing and in one cell of its face, in S, Al at 0.4 Å, S at 1.0 Å, Al at 1.7 Å"], "other_endings": ["in the same DFT with AgAlS₂ ending in Ag, S at 0.6 Å, Ag at 1.2 Å, S at 2.1 Å, which ranks 0.52 J/m² behind: valence offset +1.35 eV, conduction offset −0.33 eV, dipole +0.58 eV and work of separation 0.91 J/m², with a bare ionisation energy of 6.63 eV for AgAlS₂ and Ag–O nearest across (its joined cell's furthest atom, of Ag, moved 1.05 Å; less sure, for a field in a slab)"], "bonding": "shortest distance across 1.75 Å (Al–O, the film's atom first); contacts within 1.17 times their covalent radii and 0.7 Å of both atoms' shortest: Al–O 3.0 per nm² at 1.75–1.78 Å, S–Al 1.0 per nm² at 2.63 Å, S–La 6.0 per nm² at 2.91–3.45 Å", "structure": {"cell_A": [[3.775, 5.338, 0.0], [-11.325, 10.677, 0.0], [0.0, 0.0, 51.2]], "symbols": "O La Al O O O La Al O O O La Al O O O La Al O O O La Al O O O La Al O O O La Al O O O La Al O O O La Al O O O La Al O O O La Al O O O La Al O O O La Al O O O La Al O O O La Al O O O La Al O O O La Al O O O La Al O O O La Al O O O La Al O O O La Al O O O La Al O O O La Al O O O La Al O O O La Al O O O La Al O O O La Al O O O La Al O O O La Al O O O La Al O O O La Al O O O La Al O O O La Al O O O La Al O O O La Al O O Ag S Ag S Al S Al S Ag S Ag S Al S Al S Ag S Ag S Al S Al S Ag S Ag S Al S Al S Ag S Ag S Al S Al S Ag S Ag S Al S Al S Ag S Ag S Al S Al S Ag S Ag S Al S Al S Ag S Ag S Al S Al S Ag S Ag S Al S Al S Ag S Ag S Al S Al S Ag S Ag S Al S Al S", "substrate_atoms": 175, "positions_from_the_learned_potential_A": [[-9.44, 9.66, 6.6], [-7.55, 15.95, 7.56], [-5.66, 13.5, 7.67], [-7.55, 13.21, 7.5], [-5.66, 11.96, 8.81], [-9.44, 9.23, 9.12], [-7.55, 13.32, 10.31], [-9.44, 10.68, 10.28], [0.0, 0.02, 10.28], [-9.44, 9.4, 11.69], [-5.66, 12.06, 11.58], [-7.55, 10.68, 12.96], [-5.66, 13.35, 12.96], [-7.55, 13.35, 12.96], [-5.66, 12.01, 14.29], [-9.44, 9.34, 14.29], [-7.55, 13.35, 15.63], [-5.66, 10.68, 15.63], [-7.55, 10.68, 15.63], [-9.44, 9.34, 16.96], [-5.66, 12.01, 16.96], [-7.55, 10.68, 18.3], [-5.66, 13.35, 18.3], [-7.55, 13.35, 18.3], [-5.67, 12.05, 19.67], [-9.44, 9.4, 19.55], [-7.53, 13.3, 20.94], [-5.67, 10.68, 20.96], [-7.56, 10.68, 20.98], [-9.5, 9.22, 22.09], [-5.64, 11.93, 22.4], [-7.6, 10.59, 23.72], [-5.66, 13.41, 23.59], [-7.54, 13.12, 23.63], [-9.48, 9.6, 24.58], [-1.89, 9.66, 6.6], [-3.77, 10.61, 7.56], [-1.89, 8.16, 7.67], [-3.77, 7.87, 7.5], [-1.89, 6.62, 8.81], [-1.89, 9.23, 9.12], [-3.78, 7.99, 10.31], [-5.66, 5.34, 10.28], [-3.77, 10.7, 10.28], [-1.89, 9.4, 11.69], [-1.89, 6.72, 11.58], [-3.77, 5.34, 12.96], [-1.89, 8.01, 12.96], [-3.77, 8.01, 12.96], [-1.89, 6.67, 14.29], [-1.89, 9.34, 14.29], [-3.77, 8.01, 15.63], [-1.89, 5.34, 15.63], [-3.77, 5.34, 15.63], [-1.89, 9.34, 16.96], [-1.89, 6.67, 16.96], [-3.77, 5.34, 18.3], [-1.89, 8.01, 18.3], [-3.77, 8.01, 18.3], [-1.87, 6.71, 19.71], [-1.87, 9.4, 19.54], [-3.78, 7.99, 20.92], [-1.88, 5.34, 21.02], [-3.78, 5.36, 20.99], [-1.89, 9.16, 22.07], [-1.85, 6.52, 22.53], [-3.88, 5.27, 23.65], [-1.94, 8.05, 23.61], [-3.84, 7.85, 23.54], [-2.03, 9.6, 24.53], [-5.66, 9.66, 6.6], [-7.55, 10.61, 7.56], [-5.66, 8.16, 7.67], [-7.55, 7.87, 7.5], [-5.66, 6.62, 8.81], [-5.66, 9.23, 9.12], [-7.55, 7.99, 10.31], [-5.66, 10.68, 10.28], [-7.55, 10.7, 10.28], [-5.66, 9.4, 11.69], [-5.66, 6.72, 11.58], [-3.77, 10.68, 12.96], [-5.66, 8.01, 12.96], [-7.55, 8.01, 12.96], [-5.66, 6.67, 14.29], [-5.66, 9.34, 14.29], [-7.55, 8.01, 15.63], [-1.89, 10.68, 15.63], [-3.77, 10.68, 15.63], [-5.66, 9.34, 16.96], [-5.66, 6.67, 16.96], [-3.77, 10.68, 18.3], [-5.66, 8.01, 18.3], [-7.55, 8.01, 18.3], [-5.65, 6.71, 19.68], [-5.67, 9.38, 19.59], [-7.58, 8.0, 20.94], [-1.89, 10.65, 20.94], [-3.77, 10.67, 20.93], [-5.63, 9.29, 22.18], [-5.71, 6.53, 22.44], [-3.78, 10.6, 23.58], [-5.68, 8.08, 23.49], [-7.53, 8.0, 23.5], [-5.64, 9.33, 24.83], [1.89, 4.32, 6.6], [0.0, 5.28, 7.56], [1.89, 2.82, 7.67], [0.0, 2.53, 7.5], [-9.44, 11.96, 8.81], [1.89, 3.9, 9.12], [-0.0, 2.65, 10.31], [1.89, 5.34, 10.28], [0.0, 5.36, 10.28], [1.89, 4.06, 11.69], [-9.44, 12.06, 11.58], [0.0, 0.0, 12.96], [-9.44, 13.35, 12.96], [-0.0, 2.67, 12.96], [-9.44, 12.01, 14.29], [1.89, 4.0, 14.29], [-0.0, 2.67, 15.63], [-9.44, 10.68, 15.63], [0.0, 0.0, 15.63], [1.89, 4.0, 16.96], [-9.44, 12.01, 16.96], [0.0, 0.0, 18.3], [-9.44, 13.35, 18.3], [-0.0, 2.67, 18.3], [-9.42, 12.06, 19.68], [1.87, 4.05, 19.59], [0.0, 2.7, 20.96], [-9.44, 10.67, 20.93], [0.0, 0.07, 20.93], [2.0, 3.95, 22.19], [-9.46, 11.93, 22.45], [-11.24, 10.61, 23.53], [1.94, 2.78, 23.54], [0.04, 2.8, 23.57], [2.12, 4.05, 24.83], [-1.89, 4.32, 6.6], [-3.77, 5.28, 7.56], [-1.89, 2.82, 7.67], [0.0, 7.87, 7.5], [1.89, 6.62, 8.81], [-1.89, 3.9, 9.12], [-0.0, 7.99, 10.31], [-1.89, 5.34, 10.28], [-3.77, 5.36, 10.28], [-1.89, 4.06, 11.69], [1.89, 6.72, 11.58], [-0.0, 5.34, 12.96], [-1.89, 2.67, 12.96], [0.0, 8.01, 12.96], [1.89, 6.67, 14.29], [-1.89, 4.0, 14.29], [0.0, 8.01, 15.63], [1.89, 5.34, 15.63], [-0.0, 5.34, 15.63], [-1.89, 4.0, 16.96], [1.89, 6.67, 16.96], [-0.0, 5.34, 18.3], [-1.89, 2.67, 18.3], [0.0, 8.01, 18.3], [1.87, 6.73, 19.71], [-1.87, 4.05, 19.62], [-0.01, 7.99, 20.98], [1.89, 5.34, 20.98], [0.02, 5.34, 21.06], [-1.93, 3.94, 22.26], [1.9, 6.58, 22.56], [-0.02, 5.34, 23.79], [-1.89, 2.77, 23.63], [0.0, 7.91, 23.65], [-2.01, 4.07, 24.95], [0.69, 6.87, 44.12], [-7.63, 14.46, 44.6], [-0.68, 2.81, 43.3], [0.74, 4.87, 42.85], [2.95, 4.36, 42.61], [0.11, 0.96, 41.87], [-9.07, 11.45, 41.23], [-8.27, 13.54, 40.86], [-0.86, 2.44, 39.97], [-0.11, 4.83, 39.39], [2.22, 4.0, 38.73], [-0.62, 0.92, 37.93], [-9.82, 11.03, 37.51], [-8.83, 12.95, 36.88], [-1.66, 2.03, 36.27], [-0.85, 4.11, 35.89], [1.51, 3.7, 34.98], [2.26, 6.09, 34.42], [-10.51, 10.6, 33.77], [-9.57, 12.85, 32.97], [1.36, 6.95, 32.55], [-1.42, 3.53, 31.92], [0.72, 3.29, 31.31], [1.64, 5.32, 31.0], [-7.39, 15.52, 29.92], [0.93, 1.89, 29.55], [0.41, 6.32, 29.1], [-7.34, 14.07, 27.87], [-0.21, 2.67, 27.8], [0.51, 4.7, 27.22], [2.58, 4.49, 26.47], [-0.37, 1.21, 26.1], [-5.6, 6.87, 44.12], [-2.59, 3.78, 44.6], [-3.2, 8.15, 43.3], [-1.78, 10.21, 42.85], [-3.35, 4.36, 42.61], [-2.41, 6.3, 41.87], [-0.26, 6.12, 41.23], [0.54, 8.2, 40.86], [-3.38, 7.78, 39.97], [-2.63, 10.17, 39.39], [-4.08, 4.0, 38.73], [-3.14, 6.26, 37.93], [-1.01, 5.69, 37.51], [-0.02, 7.61, 36.88], [-4.17, 7.37, 36.27], [-3.36, 9.45, 35.89], [-1.01, 9.04, 34.98], [-4.03, 6.09, 34.42], [-1.7, 5.26, 33.77], [-0.76, 7.51, 32.97], [-4.93, 6.95, 32.55], [-3.94, 8.87, 31.92], [-1.8, 8.63, 31.31], [-4.79, 5.4, 30.92], [-2.39, 5.1, 30.01], [-1.75, 7.49, 29.39], [-5.49, 6.76, 28.78], [-2.28, 3.24, 28.27], [-2.15, 8.56, 27.39], [-4.74, 5.1, 26.98], [-2.52, 4.65, 26.55], [-1.91, 6.82, 25.93], [-8.12, 12.21, 44.12], [-5.11, 9.12, 44.6], [-5.72, 13.49, 43.3], [-8.07, 10.21, 42.85], [-5.86, 9.69, 42.61], [-4.92, 11.64, 41.87], [-2.77, 11.45, 41.23], [-5.76, 8.2, 40.86], [-5.9, 13.12, 39.97], [-8.92, 10.17, 39.39], [-6.59, 9.34, 38.73], [-5.65, 11.59, 37.93], [-3.52, 11.03, 37.51], [-6.31, 7.61, 36.88], [-6.69, 12.71, 36.27], [-9.65, 9.45, 35.89], [-7.3, 9.04, 34.98], [-6.55, 11.43, 34.42], [-4.22, 10.6, 33.77], [-7.06, 7.51, 32.97], [-7.44, 12.28, 32.55], [-6.46, 14.21, 31.92], [-8.09, 8.63, 31.31], [-7.18, 10.69, 30.98], [-4.81, 10.41, 29.97], [-7.92, 7.48, 29.34], [-8.04, 11.83, 28.9], [-4.34, 8.95, 27.92], [-5.14, 13.69, 27.45], [-7.81, 10.25, 26.98], [-5.67, 9.93, 26.45], [-5.06, 12.06, 25.88]], "relaxed_positions_A": [[-9.44, 9.66, 6.6], [-7.55, 15.95, 7.56], [-5.66, 13.5, 7.67], [-7.55, 13.21, 7.5], [-5.66, 11.96, 8.81], [-9.44, 9.23, 9.12], [-7.55, 13.32, 10.31], [-9.44, 10.68, 10.28], [0.0, 0.02, 10.28], [-9.44, 9.4, 11.69], [-5.66, 12.06, 11.58], [-7.55, 10.68, 12.96], [-5.66, 13.35, 12.96], [-7.55, 13.35, 12.96], [-5.66, 12.01, 14.29], [-9.44, 9.34, 14.29], [-7.55, 13.35, 15.63], [-5.66, 10.68, 15.63], [-7.55, 10.68, 15.63], [-9.44, 9.34, 16.96], [-5.66, 12.01, 16.96], [-7.55, 10.68, 18.3], [-5.66, 13.35, 18.3], [-7.55, 13.35, 18.3], [-5.67, 12.05, 19.68], [-9.44, 9.41, 19.55], [-7.53, 13.29, 20.96], [-5.67, 10.67, 20.97], [-7.56, 10.68, 20.99], [-9.51, 9.21, 22.1], [-5.65, 11.93, 22.41], [-7.6, 10.61, 23.79], [-5.66, 13.41, 23.6], [-7.55, 13.13, 23.64], [-9.48, 9.59, 24.59], [-1.89, 9.66, 6.6], [-3.77, 10.61, 7.56], [-1.89, 8.16, 7.67], [-3.77, 7.87, 7.5], [-1.89, 6.62, 8.81], [-1.89, 9.23, 9.12], [-3.78, 7.99, 10.31], [-5.66, 5.34, 10.28], [-3.77, 10.7, 10.28], [-1.89, 9.4, 11.69], [-1.89, 6.72, 11.58], [-3.77, 5.34, 12.96], [-1.89, 8.01, 12.96], [-3.77, 8.01, 12.96], [-1.89, 6.67, 14.29], [-1.89, 9.34, 14.29], [-3.77, 8.01, 15.63], [-1.89, 5.34, 15.63], [-3.77, 5.34, 15.63], [-1.89, 9.34, 16.96], [-1.89, 6.67, 16.96], [-3.77, 5.34, 18.3], [-1.89, 8.01, 18.3], [-3.77, 8.01, 18.3], [-1.87, 6.72, 19.72], [-1.87, 9.41, 19.54], [-3.78, 7.99, 20.94], [-1.88, 5.34, 21.03], [-3.78, 5.37, 21.0], [-1.89, 9.15, 22.08], [-1.85, 6.52, 22.54], [-3.88, 5.29, 23.68], [-1.94, 8.06, 23.62], [-3.84, 7.85, 23.54], [-2.03, 9.61, 24.54], [-5.66, 9.66, 6.6], [-7.55, 10.61, 7.56], [-5.66, 8.16, 7.67], [-7.55, 7.87, 7.5], [-5.66, 6.62, 8.81], [-5.66, 9.23, 9.12], [-7.55, 7.99, 10.31], [-5.66, 10.68, 10.28], [-7.55, 10.7, 10.28], [-5.66, 9.4, 11.69], [-5.66, 6.72, 11.58], [-3.77, 10.68, 12.96], [-5.66, 8.01, 12.96], [-7.55, 8.01, 12.96], [-5.66, 6.67, 14.29], [-5.66, 9.34, 14.29], [-7.55, 8.01, 15.63], [-1.89, 10.68, 15.63], [-3.77, 10.68, 15.63], [-5.66, 9.34, 16.96], [-5.66, 6.67, 16.96], [-3.77, 10.68, 18.3], [-5.66, 8.01, 18.3], [-7.55, 8.01, 18.3], [-5.66, 6.72, 19.69], [-5.68, 9.39, 19.58], [-7.57, 8.0, 20.96], [-1.89, 10.64, 20.95], [-3.77, 10.68, 20.93], [-5.63, 9.28, 22.18], [-5.72, 6.52, 22.47], [-3.8, 10.61, 23.6], [-5.68, 8.09, 23.51], [-7.53, 8.0, 23.5], [-5.64, 9.32, 24.85], [1.89, 4.32, 6.6], [0.0, 5.28, 7.56], [1.89, 2.82, 7.67], [0.0, 2.53, 7.5], [-9.44, 11.96, 8.81], [1.89, 3.9, 9.12], [-0.0, 2.65, 10.31], [1.89, 5.34, 10.28], [0.0, 5.36, 10.28], [1.89, 4.06, 11.69], [-9.44, 12.06, 11.58], [0.0, 0.0, 12.96], [-9.44, 13.35, 12.96], [0.0, 2.67, 12.96], [-9.44, 12.01, 14.29], [1.89, 4.0, 14.29], [0.0, 2.67, 15.63], [-9.44, 10.68, 15.63], [0.0, 0.0, 15.63], [1.89, 4.0, 16.96], [-9.44, 12.01, 16.96], [0.0, 0.0, 18.3], [-9.44, 13.35, 18.3], [0.0, 2.67, 18.3], [-9.43, 12.07, 19.69], [1.87, 4.06, 19.59], [0.0, 2.7, 20.97], [-9.44, 10.66, 20.94], [0.0, 0.08, 20.93], [2.01, 3.94, 22.19], [-9.46, 11.92, 22.48], [-11.25, 10.61, 23.54], [1.93, 2.79, 23.55], [0.04, 2.82, 23.56], [2.12, 4.06, 24.84], [-1.89, 4.32, 6.6], [-3.77, 5.28, 7.56], [-1.89, 2.82, 7.67], [0.0, 7.87, 7.5], [1.89, 6.62, 8.81], [-1.89, 3.9, 9.12], [-0.0, 7.99, 10.31], [-1.89, 5.34, 10.28], [-3.77, 5.36, 10.28], [-1.89, 4.06, 11.69], [1.89, 6.72, 11.58], [0.0, 5.34, 12.96], [-1.89, 2.67, 12.96], [0.0, 8.01, 12.96], [1.89, 6.67, 14.29], [-1.89, 4.0, 14.29], [0.0, 8.01, 15.63], [1.89, 5.34, 15.63], [0.0, 5.34, 15.63], [-1.89, 4.0, 16.96], [1.89, 6.67, 16.96], [0.0, 5.34, 18.3], [-1.89, 2.67, 18.3], [0.0, 8.01, 18.3], [1.87, 6.73, 19.72], [-1.87, 4.06, 19.62], [0.0, 7.98, 21.0], [1.89, 5.34, 20.99], [0.02, 5.34, 21.05], [-1.94, 3.94, 22.25], [1.9, 6.58, 22.56], [-0.03, 5.36, 23.86], [-1.88, 2.79, 23.63], [0.01, 7.91, 23.66], [-2.01, 4.08, 24.96], [0.7, 6.88, 44.14], [-7.62, 14.47, 44.63], [-0.68, 2.82, 43.32], [0.74, 4.88, 42.87], [2.95, 4.36, 42.63], [0.12, 0.97, 41.89], [-9.06, 11.46, 41.25], [-8.27, 13.55, 40.89], [-0.86, 2.45, 39.99], [-0.1, 4.84, 39.41], [2.22, 4.01, 38.76], [-0.61, 0.93, 37.96], [-9.81, 11.03, 37.54], [-8.82, 12.96, 36.91], [-1.65, 2.04, 36.3], [-0.84, 4.12, 35.92], [1.51, 3.71, 35.01], [2.27, 6.1, 34.45], [-10.5, 10.6, 33.79], [-9.56, 12.86, 32.99], [1.37, 6.95, 32.57], [-1.42, 3.54, 31.94], [0.72, 3.3, 31.33], [1.64, 5.33, 31.01], [-7.38, 15.52, 29.94], [0.93, 1.91, 29.57], [0.4, 6.31, 29.12], [-7.34, 14.06, 27.88], [-0.19, 2.68, 27.82], [0.52, 4.72, 27.21], [2.6, 4.5, 26.48], [-0.32, 1.22, 26.11], [-5.59, 6.88, 44.14], [-2.59, 3.79, 44.63], [-3.19, 8.16, 43.32], [-1.77, 10.22, 42.87], [-3.34, 4.36, 42.63], [-2.4, 6.31, 41.89], [-0.25, 6.12, 41.25], [0.54, 8.21, 40.89], [-3.37, 7.79, 39.99], [-2.62, 10.18, 39.41], [-4.07, 4.01, 38.76], [-3.13, 6.26, 37.96], [-1.0, 5.7, 37.54], [-0.01, 7.62, 36.91], [-4.17, 7.38, 36.3], [-3.36, 9.46, 35.92], [-1.0, 9.05, 35.01], [-4.02, 6.1, 34.45], [-1.7, 5.27, 33.79], [-0.76, 7.52, 32.99], [-4.92, 6.95, 32.57], [-3.93, 8.88, 31.94], [-1.79, 8.64, 31.33], [-4.78, 5.4, 30.94], [-2.38, 5.11, 30.05], [-1.75, 7.51, 29.4], [-5.49, 6.77, 28.81], [-2.27, 3.25, 28.29], [-2.14, 8.58, 27.4], [-4.71, 5.12, 26.99], [-2.51, 4.65, 26.57], [-1.91, 6.82, 25.94], [-8.11, 12.22, 44.14], [-5.1, 9.13, 44.63], [-5.71, 13.5, 43.32], [-8.06, 10.22, 42.87], [-5.86, 9.7, 42.63], [-4.91, 11.65, 41.89], [-2.77, 11.46, 41.25], [-5.75, 8.21, 40.89], [-5.89, 13.13, 39.99], [-8.91, 10.18, 39.41], [-6.59, 9.35, 38.76], [-5.65, 11.6, 37.96], [-3.52, 11.03, 37.54], [-6.31, 7.62, 36.91], [-6.68, 12.72, 36.3], [-9.65, 9.46, 35.92], [-7.3, 9.05, 35.01], [-6.54, 11.44, 34.45], [-4.21, 10.6, 33.79], [-7.05, 7.52, 32.99], [-7.44, 12.29, 32.57], [-6.45, 14.22, 31.94], [-8.08, 8.64, 31.33], [-7.17, 10.69, 31.0], [-4.78, 10.42, 30.01], [-7.93, 7.5, 29.35], [-8.02, 11.82, 28.93], [-4.34, 8.96, 27.93], [-5.15, 13.71, 27.46], [-7.82, 10.26, 26.98], [-5.67, 9.93, 26.48], [-5.07, 12.07, 25.89]], "largest_force_eV_per_A": 0.016}, "notes_on_the_results": {"warnings": ["LaAlO₃'s bare levels, and so the dipole, are those of its partly filled plane, and may be far from a real surface's. So may the line-up, where the crystals hardly bond.", "The slab of AgAlS₂ carries a field, by which its levels are put 0.13 eV lower at the interface than in its middle. The values are less sure for that."]}, "run_times": ["structure search with the learned potential PET-MAD and D3 (271 atoms): 606 s on 16 vCPUs (Intel Xeon).", "r²SCAN+rVV10 potentials and edges of a bulk crystal in our DFT code, 2 runs (5 to 8 atoms): 4 to 5 s each on 16 vCPUs (AMD EPYC).", "HSE06 band edges of a bulk crystal in our DFT code, 2 runs (5 to 8 atoms): 5 to 9 s each on 16 vCPUs (AMD EPYC).", "r²SCAN+rVV10 relaxation of a slab in our DFT code, 5 runs (96 to 271 atoms): 207 to 3,275 s each on 16 vCPUs (Intel Xeon).", "r²SCAN+rVV10 single point of a slab in our DFT code, 5 runs (96 to 271 atoms): 108 to 957 s each on 16 vCPUs (Intel Xeon)."]}